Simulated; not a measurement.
{"formula": "Ba2Cu5Al5", "space_group": "Amm2", "property": "Bader charges", "method": {"name": "r²SCAN, with Bader's analysis of the density", "program": "our DFT code", "known_error": "In our tests on over 100 crystals, our DFT code's and VASP's mean charges of an element differed by 0.01 e in the median, and by about 0.3 e at most, in perchlorates, where our DFT code's match a calculation with all the electrons."}, "notes": ["Sites are numbered by element in the order of the structure's list, and are given only where an element's atoms differ by 0.05 e or more.", "A Bader charge is not an oxidation state: in a salt it's usually smaller, and in an alloy it also counts how the atoms share the space.", "Our own script averages the atoms' charges, and gives any maximum of the density on a bond between two like atoms of a non-metal or metalloid to those atoms.", "Electrons between the atoms, as in an electride, count as an atom's unless the density has a maximum there."], "structure": {"cell": {"a": 5.305, "b": 10.733, "c": 8.054}, "sites": [["Ba", "2a", 0, 0, 0], ["Ba", "2b", 0.5, 0, 0.323], ["Cu", "2a", 0, 0, 0.5859], ["Cu", "4d", 0, 0.2029, 0.3797], ["Cu", "4e", 0.5, 0.2004, 0.9178], ["Al", "2b", 0.5, 0, 0.7523], ["Al", "8f", 0.2469, 0.2018, 0.6467]], "relaxed_in": "r²SCAN", "starting_structure": "a guess, made by putting other elements into another crystal's structure, and relaxing or resizing it with learned potentials"}, "values": {"mean_charges_e": {"Ba": 1.17, "Cu": -1.33, "Al": 0.86}, "charges_of_unlike_sites_e": {"Cu1": -1.07, "Cu2": -1.3, "Cu3": -1.48, "Al1": 0.1, "Al2": 1.05}, "mean_basin_volumes_Å3": {"Ba": 26.6, "Cu": 22.3, "Al": 12.9}}, "ground_state": {"method": "r²SCAN", "program": "our DFT code", "energy_above_hull_meV_per_atom": 21, "magnetic_order": "none"}, "run_times": {"this_property": ["Our DFT code, r²SCAN single point with Bader charges (12 atoms, 360 k-points): 55 s on 4 vCPUs (AMD EPYC)."]}}